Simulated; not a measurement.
{"formula": "Ba3GdLuS6", "space_group": "R-3c", "property": "Bader charges", "method": {"name": "r²SCAN+rVV10, with Bader's analysis of the density", "program": "our DFT code", "known_error": "In our tests on over 100 crystals, our DFT code's and VASP's mean charges of an element differed by 0.01 e in the median, and by about 0.3 e at most, in perchlorates, where our DFT code's match a calculation with all the electrons."}, "notes": ["A Bader charge is not an oxidation state: in a salt it's usually smaller, and in an alloy it also counts how the atoms share the space.", "Our own script averages the atoms' charges, and gives any maximum of the density on a bond between two like atoms of a non-metal or metalloid to those atoms.", "The remaining notes are on the crystal's structure and ground state.", "The gap in r²SCAN+rVV10 is typically 20 to 30% too narrow, by our tests.", "r²SCAN+rVV10 can choose the wrong magnetic order, or give one to a crystal that really has none."], "caution": "The crystal's structure or ground state is in some doubt; see the notes after the results.", "structure": {"cell": {"a": 12.154, "c": 14.005}, "sites": [["Ba", "18e", 0.3768, 0, 0.25], ["Gd", "6a", 0, 0, 0.25], ["Lu", "6b", 0, 0, 0], ["S", "36f", 0.0242, 0.1824, 0.3832]], "relaxed_in": "r²SCAN+rVV10", "starting_structure": "a guess, made by putting other elements into another crystal's structure, and relaxing or resizing it with learned potentials"}, "values": {"mean_charges_e": {"Ba": 1.49, "Gd": 1.89, "Lu": 1.93, "S": -1.38}, "mean_basin_volumes_Å3": {"Ba": 26.7, "Gd": 17.9, "Lu": 13.1, "S": 31.3}}, "ground_state": {"method": "r²SCAN+rVV10", "program": "our DFT code", "energy_above_hull_meV_per_atom": 0, "magnetic_order": "ferromagnetic", "kind_of_order_is_decided_in_this_method": false}, "notes_on_the_results": {"notes": ["The remaining notes are on the crystal's structure and ground state.", "The magnetic order is undecided, since the lowest states are too close to rank with confidence. The spins lie 7.0 Å or more apart and hardly couple, so they would be paramagnetic at all but the lowest temperatures.", "The gap depends on the order: in r²SCAN+rVV10 and on the same k-points, another state, with opposed spins and no net moment, has a gap that is 0.15 eV wider."]}, "run_times": {"this_property": ["Our DFT code, r²SCAN+rVV10 single point with Bader charges (22 atoms, 80 k-points, spin-polarised): 29 s on 16 vCPUs (AMD EPYC)."]}}